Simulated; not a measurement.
{"series": "On bare Cr₂O₃(01-12), a reagent converts the oxide: one Cr atom leaves with F ligands, and the rest of the reagent stays", "what_changes": "the reagent", "about": "These values are gathered from the members' own records, and the series may have further members that aren't given here. A pair of members is compared in the methods that have both. The methods disagree on it if two put it in opposite orders, each by more than any stated margin, and it's otherwise too close to tell if one is within that margin. Signs are counted likewise. A percentage is null where the mean size is within the margin. Agreement between methods doesn't show that they're right.", "quantities": [{"quantity": "the energy of the conversion, in eV", "methods_and_checks": ["A model of a step in thermal atomic layer etching. Materials and reagents are varied systematically, so this pair needn't be a known or workable etch. Each value is the energy of its equation's right side less the left, so a large positive one is a very unfavourable step. What isn't in square brackets is a gas. Each gas is the one written molecule, though some would condense or form dimers, as those of Al and Ga do strongly. A conversion counts from the free reagent and the bare surface, so it includes the binding of all that stays. The merely adsorbed reagent may lie far lower, so a negative value doesn't show that the oxide is etched. Plane-wave PAW DFT, with no zero-point terms. Learned potentials proposed the structures, r²SCAN+rVV10 converged them, and any other method is a single point on those. RPBE has no dispersion term, so can put a state that dispersion binds, as it does a large adsorbed molecule, far too high. This sort of step hasn't been checked against measurements on surfaces. With two or more ligands on the atom, one search alone can miss a far lower form. "], "members": [{"member": "MoF₆", "note": "[surface] + MoF₆ → [converted surface, 3 F] + CrF₃. In the converted surface, 1 F lies under the surface, and no way there was calculated. So that state's energy isn't that of binding on top. In the converted surface, 1 of the surface's own O has changed site. That state's energy includes this, on which the methods can differ much.", "r²SCAN+rVV10": -0.5, "HSE06-D3(BJ)": -0.99, "rev-vdW-DF2": -0.5, "RPBE": -0.65}, {"member": "NbF₅", "note": "[surface] + NbF₅ → [converted surface, 2 F] + CrF₃.", "r²SCAN+rVV10": 0.4, "HSE06-D3(BJ)": -0.06, "rev-vdW-DF2": 0.32, "RPBE": 0.49}, {"member": "TiF₄", "note": "[surface] + TiF₄ → [converted surface, 1 F] + CrF₃.", "r²SCAN+rVV10": 1.05, "HSE06-D3(BJ)": 0.66, "rev-vdW-DF2": 0.89, "RPBE": 0.93, "ωB97M-V": 0.82}, {"member": "WF₆", "note": "[surface] + WF₆ → [converted surface, 3 F] + CrF₃. In the converted surface, 1 F lies under the surface, and no way there was calculated. So that state's energy isn't that of binding on top. In the converted surface, 1 of the surface's own O has changed site. That state's energy includes this, on which the methods can differ much.", "r²SCAN+rVV10": 0.39, "HSE06-D3(BJ)": -0.07, "rev-vdW-DF2": 0.39, "RPBE": 0.32}], "agreement": {"margin": 0.03, "all methods but RPBE": {"on_each_member's_sign": {"agree": 2, "disagree": 2}, "on_each_pair's_order": {"agree": 5, "disagree": 0, "too_close_to_tell": 1}}, "all methods": {"on_each_member's_sign": {"agree": 2, "disagree": 2}, "on_each_pair's_order": {"agree": 5, "disagree": 1}}, "HSE06-D3(BJ) against r²SCAN+rVV10": {"on_each_member's_sign": {"agree": 2, "disagree": 2}, "on_each_pair's_order": {"agree": 5, "disagree": 0, "too_close_to_tell": 1}, "mean_difference": -0.45, "mean_absolute_difference_as_percent_of_the_mean_size": 76.9, "mean_absolute_difference_in_changes_between_members_as_percent_of_their_mean_size": 6.4}, "rev-vdW-DF2 against r²SCAN+rVV10": {"on_each_member's_sign": {"agree": 4, "disagree": 0}, "on_each_pair's_order": {"agree": 5, "disagree": 0, "too_close_to_tell": 1}, "mean_difference": -0.06, "mean_absolute_difference_as_percent_of_the_mean_size": 10.3, "mean_absolute_difference_in_changes_between_members_as_percent_of_their_mean_size": 12.0}, "RPBE against r²SCAN+rVV10": {"on_each_member's_sign": {"agree": 4, "disagree": 0}, "on_each_pair's_order": {"agree": 5, "disagree": 0, "too_close_to_tell": 1}, "mean_difference": -0.0625, "mean_absolute_difference_as_percent_of_the_mean_size": 18.4, "mean_absolute_difference_in_changes_between_members_as_percent_of_their_mean_size": 16.5}}}]}